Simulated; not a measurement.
{"formula": "BaAsF5", "space_group": "P-1", "property": "Bader charges", "method": {"name": "r²SCAN, with Bader's analysis of the density", "program": "our DFT code", "known_error": "In our tests on over 100 crystals, our DFT code's and VASP's mean charges of an element differed by 0.01 e in the median, and by about 0.3 e at most, in perchlorates, where our DFT code's match a calculation with all the electrons."}, "notes": ["Sites are numbered by element in the order of the structure's list, and are given only where an element's atoms differ by 0.05 e or more.", "A Bader charge is not an oxidation state: in a salt it's usually smaller, and in an alloy it also counts how the atoms share the space.", "Our own script averages the atoms' charges, and gives any maximum of the density on a bond between two like atoms of a non-metal or metalloid to those atoms.", "The remaining notes are on the crystal's structure and ground state.", "The gap of a halide in r²SCAN is typically 25 to 35% too narrow, by our tests."], "values": {"mean_charges_e": {"Ba": 1.75, "As": 2.07, "F": -0.77}, "charges_of_unlike_sites_e": {"F1": -0.72, "F2": -0.73, "F3": -0.74, "F4": -0.83, "F5": -0.8}, "mean_basin_volumes_Å3": {"Ba": 24.1, "As": 13.6, "F": 14.7}}, "structure": {"cell": {"a": 4.587, "b": 6.044, "c": 8.267, "alpha": 91.64, "beta": 103.64, "gamma": 90.13}, "sites": [["Ba", "2i", 0.1918, 0.2631, 0.3563], ["As", "2i", 0.323, 0.2186, 0.8441], ["F", "2i", 0.0596, 0.7401, 0.2565], ["F", "2i", 0.221, 0.956, 0.912], ["F", "2i", 0.2481, 0.3443, 0.0348], ["F", "2i", 0.3043, 0.5229, 0.6239], ["F", "2i", 0.3115, 0.0141, 0.6251]], "relaxed_in": "r²SCAN", "starting_structure": "a guess, made by putting other elements into another crystal's structure, and relaxing or resizing it with learned potentials"}, "ground_state": {"method": "r²SCAN", "program": "our DFT code", "energy_above_hull_meV_per_atom": 0, "magnetic_order": "none"}, "run_times": {"this_property": ["Our DFT code, r²SCAN single point with Bader charges (14 atoms, 168 k-points): 13 s on 16 vCPUs (AMD EPYC)."]}}